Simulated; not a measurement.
{"material": "F-43m ZnTe(110) on P-43m Cu₃TaS₄(110)", "family": "junctions of semiconductors and insulators", "design": {"substrate": "Cu3TaS4", "film": "ZnTe", "fit": 1}, "method": "One abrupt interface between two stoichiometric slabs in vacuum, at 0 K, with the film strained to the substrate. Indices are on the axes of each space group's standard setting. Each crystal was relaxed beforehand in r²SCAN+rVV10 in VASP. The learned potential PET-MAD ranked its faces and endings, and with D3 chose the arrangement, and but for magnetic metals and some other magnets set the film's thinning and inner displacements and each slab's far face, which DFT holds as they are. r²SCAN+rVV10 in our DFT code (PAW, 480 eV, dipole correction) relaxed up to 6 Å on each side of the interface, and the same atoms of each slab alone, for up to three pairs of endings. The values are those of the pair with the highest work of separation less the cost of its two cuts, which is the potential's less what the bare slabs gain in DFT. Band edges are those of the unstrained bulk crystals in HSE06, plus any spin–orbit shift from r²SCAN in VASP, lined up by the atoms' potentials in each slab's middle, and followed to the interface along any field there.", "check_against_measurements": {"summary": "The valence offsets were compared with published measurements on 103 pairs, whatever face was measured, and the conduction offsets on 40, many of them derived from measured gaps. They were 0.91 and 0.93 eV off (root mean square). Half of the valence offsets were within 0.38 eV, but 19 missed by over 1 eV, and the worst by 3.9 eV. Sorted afterwards, those with a face that is said to be made neutral by a partly filled plane, or with a warning of a field, did no better than predicting no change, and those with a gap of over 6 eV were about 1.2 eV off. The work and the dipole are unchecked. About a fifth of the library was added after this comparison: most of its magnets, ordered alloys and semimetals, every crystal of over 24 atoms, and those with Pr, Nd or a noble gas.", "properties": {"valence offset": {"bar": "missed, with a mean error in a change of 0.92 eV, against a bar of 0.35 and 1.76 for predicting no change", "least_change_taken_as_resolved": "0.95 eV"}, "conduction offset": {"bar": "missed, with a mean error in a change of 0.70 eV, against a bar of 0.35 and 1.42 for predicting no change", "least_change_taken_as_resolved": "0.95 eV"}}}, "known_limit": "Our DFT code often warns that a k-mesh, which is shifted off Γ, lacks the crystal's symmetry. For 107 bulk crystals with that warning, the HSE06 gaps were within 0.1 eV of VASP's. Its effect on the slabs is untested.", "warnings": ["Nothing tests how far the two crystals would react in time, or whether this interface could be grown. Other faces, endings or oxygen contents can give very different values."], "caution": "Some of these results are doubtful; see the notes after them.", "substrate": {"formula": "Cu3TaS4", "space_group": "P-43m", "lattice_lengths_A": [5.448, 5.448, 5.448], "face": "(110)", "cells_in_the_ending": 1, "outer_planes_before_relaxing": "CuS, CuTaS₂ at 1.9 Å (the cut goes through a plane of Cu₂S₂, and leaves it partly filled, with CuS)", "on_the_relaxed_bare_face": "each element's outermost atom lies at a depth of 0.0 Å for S, 0.3 Å for Cu and 1.8 Å for Ta", "hse06_gap_eV": 2.85, "r2scan_rvv10_gap_without_spin_orbit_coupling_eV": 2.06, "spin_orbit_coupling_included": true, "bare_ionisation_energy_eV": 6.73, "bare_electron_affinity_eV": 3.89}, "film": {"formula": "ZnTe", "space_group": "F-43m", "lattice_lengths_A": [6.085, 6.085, 6.085], "face": "(110)", "cells_in_the_ending": 1, "outer_planes_before_relaxing": "ZnTe, ZnTe at 2.2 Å", "on_the_relaxed_bare_face": "each element's outermost atom lies at a depth of 0.0 Å for Te and 0.7 Å for Zn", "note": "The lattice lengths are the unstrained crystal's, and the bare levels the strained film's.", "hse06_gap_eV": 2.03, "r2scan_rvv10_gap_without_spin_orbit_coupling_eV": 1.83, "spin_orbit_coupling_included": true, "bare_ionisation_energy_eV": 5.39, "bare_electron_affinity_eV": 3.36}, "fit": "3 cells of ZnTe(110) on 2 of Cu₃TaS₄(110), with [1-1-2] along [1-10], in 84.0 Å² and 134 atoms; the film is strained by +3.4% and +3.4% in the plane and −2.0% along its normal", "values": {"valence_offset_eV": 0.66, "conduction_offset_eV": -0.16, "work_of_separation_J_per_m2": 0.57, "shortest_distance_across_A": 2.34, "interface_dipole_eV": -0.69, "alignment": "straddling (type I), with the lower conduction edge in ZnTe and the higher valence edge in ZnTe"}, "standard_errors": {}, "definitions": {"valence_offset_eV": "The film's valence edge less the substrate's.", "conduction_offset_eV": "The film's conduction edge less the substrate's.", "work_of_separation_J_per_m2": "The energy to part the interface into two relaxed slabs, with the film still strained.", "shortest_distance_across_A": "The shortest distance between an atom of the substrate and one of the film.", "interface_dipole_eV": "How far joining raises the film's levels against the substrate's, from where a common vacuum level puts them."}, "search": ["the learned potential PET-MAD, with D3's dispersion, relaxed 32 placings, and has a work of separation of 0.58 J/m² for this one", "Cu₃TaS₄ ends, before relaxing and in one cell of its face, in CuS, CuTaS₂ at 1.9 Å (the cut goes through a plane of Cu₂S₂, and leaves it partly filled, with CuS)", "ZnTe ends, before relaxing and in one cell of its face, in ZnTe, ZnTe at 2.2 Å"], "other_endings": [], "bonding": "shortest distance across 2.34 Å (Zn–S, the film's atom first); contacts within 1.17 times their covalent radii and 0.7 Å of both atoms' shortest: Zn–S 2.4 per nm² at 2.34–2.53 Å, Te–Cu 2.4 per nm² at 2.47–2.52 Å", "structure": {"cell_A": [[0.0, 7.705, 0.0], [-10.896, 0.0, 0.0], [0.0, 0.0, 51.2]], "symbols": "Cu S Cu Ta S S S Cu Cu S Cu Ta S S S Cu Cu S Cu Ta S S S Cu Cu S Cu Ta S S S Cu Cu S Cu Ta S S S Cu Cu S Cu Ta S S S Cu Cu S Cu Ta S S S Cu Cu S Cu Ta S S S Cu Cu S Cu Ta S S S Cu Cu S Cu Ta S S S Cu Zn Te Zn Te Zn Te Zn Te Zn Te Zn Te Zn Te Zn Te Zn Te Zn Te Zn Te Zn Te Zn Te Zn Te Zn Te Zn Te Zn Te Zn Te Zn Te Zn Te Zn Te Zn Te Zn Te Zn Te Zn Te Zn Te Zn Te", "substrate_atoms": 80, "positions_from_the_learned_potential_A": [[-2.48, 6.0, 7.05], [-1.28, 4.21, 6.6], [-5.43, 3.92, 8.51], [-2.71, 3.85, 8.41], [-4.05, 5.8, 8.6], [-4.08, 2.04, 8.46], [-1.41, 3.8, 10.33], [-2.8, 1.92, 10.37], [-2.67, 5.72, 10.45], [-1.39, 7.7, 10.45], [-5.45, 0.0, 12.33], [-2.72, 0.0, 12.33], [-4.06, 1.89, 12.33], [-4.06, 5.82, 12.33], [-1.39, 0.0, 14.21], [-2.72, 5.78, 14.25], [-2.72, 1.93, 14.25], [-1.39, 3.85, 14.29], [-5.45, 3.85, 16.18], [-2.72, 3.85, 16.18], [-4.06, 5.74, 16.18], [-4.06, 1.97, 16.18], [-1.39, 3.85, 18.06], [-2.72, 1.93, 18.11], [-2.72, 5.78, 18.11], [-1.39, 0.0, 18.15], [-5.45, 0.0, 20.03], [-2.72, 0.0, 20.03], [-4.06, 1.89, 20.03], [-4.06, 5.82, 20.03], [-1.38, 7.7, 21.91], [-2.57, 5.7, 21.92], [-2.82, 1.87, 21.94], [-1.41, 3.7, 21.9], [-5.27, 4.15, 23.77], [-2.6, 3.67, 23.92], [-3.61, 5.75, 23.99], [-4.2, 2.09, 23.74], [-1.62, 3.29, 26.02], [-2.41, 5.43, 25.88], [-7.93, 6.0, 7.05], [-6.72, 4.21, 6.6], [-10.88, 3.92, 8.51], [-8.16, 3.85, 8.41], [-9.49, 5.8, 8.6], [-9.53, 2.04, 8.46], [-6.86, 3.8, 10.33], [-8.24, 1.92, 10.37], [-8.12, 5.72, 10.45], [-6.84, 7.7, 10.45], [0.0, 0.0, 12.33], [-8.17, 0.0, 12.33], [-9.51, 1.89, 12.33], [-9.51, 5.82, 12.33], [-6.84, 0.0, 14.21], [-8.17, 5.78, 14.25], [-8.17, 1.93, 14.25], [-6.84, 3.85, 14.29], [0.0, 3.85, 16.18], [-8.17, 3.85, 16.18], [-9.51, 5.74, 16.18], [-9.51, 1.97, 16.18], [-6.84, 3.85, 18.06], [-8.17, 1.93, 18.11], [-8.17, 5.78, 18.11], [-6.84, 0.0, 18.15], [0.0, 0.0, 20.03], [-8.17, 0.0, 20.03], [-9.51, 1.89, 20.03], [-9.51, 5.82, 20.03], [-6.86, 0.02, 21.92], [-8.22, 5.76, 21.93], [-8.13, 2.02, 21.98], [-6.83, 3.94, 22.06], [-10.59, 3.7, 23.23], [-8.02, 4.07, 24.05], [-9.59, 5.7, 23.76], [-9.22, 2.04, 24.11], [-6.48, 4.89, 25.55], [-10.28, 3.26, 25.72], [-10.28, 6.48, 43.91], [-9.16, 4.22, 44.6], [-10.01, 3.01, 42.42], [-9.07, 0.48, 42.36], [-6.38, 4.28, 40.24], [-9.08, 4.32, 40.28], [-10.0, 3.01, 38.16], [-9.07, 0.48, 38.16], [-10.0, 6.86, 36.05], [-9.07, 4.33, 36.05], [-10.0, 3.01, 33.94], [-9.07, 0.48, 33.94], [-9.99, 6.85, 31.85], [-9.05, 4.33, 31.86], [-10.1, 2.95, 29.84], [-9.01, 0.49, 29.74], [-10.23, 6.54, 28.18], [-9.14, 4.23, 27.77], [-3.02, 1.34, 43.91], [-1.89, 6.79, 44.6], [-2.75, 5.58, 42.42], [-1.81, 3.05, 42.36], [-10.01, 6.85, 40.24], [-1.81, 6.89, 40.28], [-2.74, 5.58, 38.16], [-1.8, 3.04, 38.16], [-2.74, 1.72, 36.05], [-1.8, 6.9, 36.05], [-2.74, 5.58, 33.94], [-1.8, 3.04, 33.94], [-2.79, 1.72, 31.87], [-1.8, 6.91, 31.84], [-2.78, 5.62, 29.73], [-1.86, 3.09, 29.81], [-2.86, 1.9, 27.69], [-1.82, 7.06, 27.65], [-6.65, 3.91, 43.91], [-5.53, 1.65, 44.6], [-6.38, 0.44, 42.42], [-5.44, 5.62, 42.36], [-2.75, 1.72, 40.24], [-5.45, 1.75, 40.28], [-6.37, 0.44, 38.16], [-5.43, 5.61, 38.16], [-6.37, 4.29, 36.05], [-5.43, 1.76, 36.05], [-6.37, 0.44, 33.94], [-5.43, 5.61, 33.94], [-6.34, 4.29, 31.81], [-5.46, 1.74, 31.82], [-6.25, 0.44, 29.61], [-5.46, 5.56, 29.65], [-6.41, 3.99, 27.71], [-5.43, 1.6, 27.41]], "relaxed_positions_A": [[-2.48, 6.0, 7.05], [-1.28, 4.21, 6.6], [-5.43, 3.92, 8.51], [-2.71, 3.85, 8.41], [-4.05, 5.8, 8.6], [-4.08, 2.04, 8.46], [-1.41, 3.8, 10.33], [-2.8, 1.92, 10.37], [-2.67, 5.72, 10.45], [-1.39, 7.7, 10.45], [-5.45, 0.0, 12.33], [-2.72, 0.0, 12.33], [-4.06, 1.89, 12.33], [-4.06, 5.82, 12.33], [-1.39, 0.0, 14.21], [-2.72, 5.78, 14.25], [-2.72, 1.93, 14.25], [-1.39, 3.85, 14.29], [-5.45, 3.85, 16.18], [-2.72, 3.85, 16.18], [-4.06, 5.74, 16.18], [-4.06, 1.97, 16.18], [-1.39, 3.85, 18.06], [-2.72, 1.93, 18.11], [-2.72, 5.78, 18.11], [-1.39, 0.0, 18.15], [-5.45, 0.0, 20.03], [-2.72, 0.0, 20.03], [-4.06, 1.89, 20.03], [-4.06, 5.82, 20.03], [-1.37, 7.69, 21.9], [-2.56, 5.7, 21.93], [-2.82, 1.88, 21.94], [-1.4, 3.7, 21.89], [-5.27, 4.12, 23.8], [-2.59, 3.66, 23.92], [-3.61, 5.74, 23.98], [-4.19, 2.07, 23.76], [-1.62, 3.33, 26.04], [-2.41, 5.45, 25.88], [-7.93, 6.0, 7.05], [-6.72, 4.21, 6.6], [-10.88, 3.92, 8.51], [-8.16, 3.85, 8.41], [-9.49, 5.8, 8.6], [-9.53, 2.04, 8.46], [-6.86, 3.8, 10.33], [-8.24, 1.92, 10.37], [-8.12, 5.72, 10.45], [-6.84, 7.7, 10.45], [0.0, 0.0, 12.33], [-8.17, 0.0, 12.33], [-9.51, 1.89, 12.33], [-9.51, 5.82, 12.33], [-6.84, 0.0, 14.21], [-8.17, 5.78, 14.25], [-8.17, 1.93, 14.25], [-6.84, 3.85, 14.29], [0.0, 3.85, 16.18], [-8.17, 3.85, 16.18], [-9.51, 5.74, 16.18], [-9.51, 1.97, 16.18], [-6.84, 3.85, 18.06], [-8.17, 1.93, 18.11], [-8.17, 5.78, 18.11], [-6.84, 0.0, 18.15], [0.0, 0.0, 20.03], [-8.17, 0.0, 20.03], [-9.51, 1.89, 20.03], [-9.51, 5.82, 20.03], [-6.85, 0.03, 21.92], [-8.21, 5.76, 21.93], [-8.11, 2.02, 21.98], [-6.83, 3.94, 22.05], [-10.59, 3.74, 23.25], [-8.02, 4.09, 24.06], [-9.59, 5.73, 23.75], [-9.23, 2.07, 24.08], [-6.47, 4.88, 25.58], [-10.28, 3.28, 25.73], [-10.3, 6.47, 43.92], [-9.17, 4.21, 44.61], [-10.03, 3.0, 42.43], [-9.09, 0.47, 42.37], [-6.39, 4.28, 40.25], [-9.09, 4.31, 40.28], [-10.01, 3.0, 38.16], [-9.08, 0.47, 38.16], [-10.01, 6.85, 36.05], [-9.08, 4.32, 36.05], [-10.01, 3.0, 33.94], [-9.08, 0.47, 33.95], [-9.99, 6.85, 31.84], [-9.06, 4.32, 31.86], [-10.12, 2.95, 29.84], [-9.0, 0.5, 29.75], [-10.23, 6.55, 28.19], [-9.17, 4.23, 27.78], [-3.03, 1.33, 43.92], [-1.91, 6.78, 44.61], [-2.76, 5.57, 42.43], [-1.82, 3.04, 42.37], [-10.02, 6.84, 40.25], [-1.83, 6.88, 40.28], [-2.75, 5.57, 38.16], [-1.82, 3.04, 38.16], [-2.75, 1.71, 36.05], [-1.82, 6.89, 36.05], [-2.75, 5.57, 33.94], [-1.82, 3.04, 33.95], [-2.8, 1.71, 31.87], [-1.81, 6.91, 31.85], [-2.78, 5.64, 29.73], [-1.87, 3.1, 29.81], [-2.87, 1.89, 27.7], [-1.82, 7.07, 27.65], [-6.66, 3.9, 43.92], [-5.54, 1.64, 44.61], [-6.39, 0.43, 42.43], [-5.46, 5.61, 42.37], [-2.76, 1.71, 40.25], [-5.46, 1.74, 40.28], [-6.38, 0.43, 38.16], [-5.45, 5.6, 38.16], [-6.38, 4.28, 36.05], [-5.45, 1.75, 36.05], [-6.38, 0.43, 33.94], [-5.45, 5.6, 33.95], [-6.35, 4.28, 31.81], [-5.47, 1.73, 31.82], [-6.23, 0.44, 29.61], [-5.46, 5.56, 29.65], [-6.44, 3.97, 27.73], [-5.45, 1.58, 27.39]], "largest_force_eV_per_A": 0.028}, "notes_on_the_results": {"warnings": ["Cu₃TaS₄'s bare levels, and so the dipole, are those of its partly filled plane, and may be far from a real surface's. So may the line-up, where the crystals hardly bond.", "The joined cell has rearranged, moving an atom of Cu in Cu₃TaS₄ by 3.3 Å, and another search could end elsewhere.", "Alone, the slab of Cu₃TaS₄ has rearranged, moving an atom of Cu by 3.8 Å. Its bare levels are that slab's, and the work is measured against it."]}, "run_times": ["structure search with the learned potential PET-MAD and D3 (134 atoms): 301 s on 16 vCPUs (AMD EPYC).", "r²SCAN+rVV10 potentials and edges of a bulk crystal in our DFT code, 2 runs (2 to 8 atoms): 4 to 9 s each on 16 vCPUs (AMD EPYC).", "HSE06 band edges of a bulk crystal in our DFT code, 2 runs (2 to 8 atoms): 15 to 26 s each on 16 vCPUs (AMD EPYC, Intel Xeon).", "r²SCAN+rVV10 relaxation of a slab in our DFT code, 3 runs (54 to 134 atoms): 34 to 451 s each on 16 vCPUs (AMD EPYC, Intel Xeon).", "r²SCAN+rVV10 single point of a slab in our DFT code, 3 runs (54 to 134 atoms): 32 to 243 s each on 16 vCPUs (AMD EPYC)."]}